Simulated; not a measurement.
{"reaction": "Pt(CH3)2(cod) + HBr → PtH(CH3)2(cod)Br", "what": "Oxidative addition in the gas: the metal inserts into the Br–H bond of HBr.", "abbreviations": {"cod": "1,5-cyclooctadiene, C8H12"}, "about": "One reaction of two uncharged molecules in the gas. The first is a precursor for atomic layer or chemical vapour deposition, a fragment of one or the product of its earlier exchanges, and the other a co-reactant, etchant, by-product or radical that it may meet. Such reactions run where doses overlap, and are only analogues of those on a surface. The reaction was listed by rule, so the same pair may react faster in another way, and its molecules may never have been made. Each is taken as a monomer, though some, such as BH3 and many of Al's, dimerise. Formulas show which atoms are joined, and no multiple bonds.", "method": {"program": "PySCF 2.15.1, in Gaussian basis sets with density fitting. Elements beyond Kr have scalar-relativistic core potentials, and lighter ones no relativity.", "search": "The learned potential OrbMol-v2 searched each molecule's shapes, conformers and spins. It sought the path from random guesses with the bonds half made, and by drawing the free molecules together, and followed each saddle down on both sides. Isomers of one complex are taken to interconvert freely.", "structures": "The lowest few forms of each molecule and the lowest path's saddles were relaxed in ωB97X-D3(BJ), in def2-TZVP with def2-SVP on C and H. So were that path's intermediates, and the reactants' complex and the deepest one where the potential binds them by over 34 kJ/mol, in one whole spin. That functional also gave the harmonic vibrations (by finite differences), the dipoles, the Mayer bond orders and the Hirshfeld charges, whose free atoms are spherical, spin-restricted Hartree–Fock ones.", "energies": "Single points on those structures in def2-TZVPD, with no counterpoise correction. ωB97M-V is the main method, and each molecule has the spin that is lowest in it. Open shells are unrestricted, and so is a singlet saddle, pair's complex or molecule with a partly filled d shell, where ωB97X-D3(BJ) finds that lower. Those states were tested for stability only in that functional, from which the others start. The d⁰ molecules of Cr, Ru and Os were tested too, unless a doubt says otherwise, but are taken as open shells only where all four functionals prefer that by 8 kJ/mol or more, since exact exchange favours it. Other singlet molecules are restricted and untested. r²SCAN has no exact exchange, and usually puts barriers too low. Spin–orbit coupling is left out, but for the levels of free O, OH and halogen atoms, which are from separate first-order PBE0 runs in our DFT code.", "thermal_terms": "Ideal gases at 1 bar, of rigid rotors with unscaled harmonic vibrations, each in one conformer. The entropy of modes under about 100 cm⁻¹ is damped by Grimme's formula. All the methods share these terms.", "rates": "Transition-state theory from the free reactants over each saddle, with Eckart's tunnelling. That is in series with their meeting, as hard spheres 5 Å across, and with the products' parting, by detailed balance with such a meeting (or for a single product, with its falling apart at kT/h). They're forward rates, in the limit of high pressure, with any complex in a steady state. An error of 10 kJ/mol changes one eightfold at 300 °C. The shared entropies' error can be tenfold too, and isn't in the spread."}, "known_errors": ["Against measurements on small molecules, ωB97M-V missed three of our five marks. Its reaction enthalpies are off by 7 kJ/mol on average (8%) in 27 cases with no transition metal, which passed, and by 20 (24%) in 14 with one, which missed. Its 16 rates of abstraction are off threefold on average, which passed. Its 12 other rates are off twentyfold, and their changes between like cases by 106%, which missed. The worst are its only two of transition metals: Ti(NMe2)4 with NH3 is ten million times too slow, for no known reason, and Fe(CO)4 with H2, which changes spin, 20,000 times too fast. Its 20 activation energies are off by 7 kJ/mol (42%), which missed. In that order CCSD(T), which lacks that Ti case, is off by 6%, 16%, elevenfold, eightfold and 21%. Four more cases have no calculated rate. Nearly all the rates are of silanes and germanes, and none is of Mo, W, Ru, Rh or Ir, nor of an exchange between centres, a silylation, an addition to an oxo or a transfer of O.", "In 47 random cases with a rate, most of them small, a separate search from other random starts gave one over ten times higher in 1 (2%), by 300,000 times, and over ten times lower in 2.", "DFT refines only the potential's lowest saddle for a stage, unless that fails. "], "molecules": {"Pt(CH3)2(cod)": {"spin": "singlet", "charges_e": ["Pt +0.36"], "dipole_D": 3.82, "symmetry_number": 2}, "HBr": {"spin": "singlet", "reacting_bonds": ["Br–H 1.42 Å, order 0.99"], "charges_e": ["Br -0.10"], "dipole_D": 0.95, "symmetry_number": 1}, "PtH(CH3)2(cod)Br": {"search": "This form is from a further search, which made its ligands change places. It's 20 kJ/mol under the first search's in ωB97M-V, from which the path was sought.", "spin": "singlet", "reacting_bonds": ["Pt–Br 2.57 Å, order 0.65", "Pt–H 1.55 Å, order 0.79"], "charges_e": ["Pt +0.46"], "dipole_D": 6.62, "symmetry_number": 1}}, "the_parted_bond_in_the_product": "Br–H 4.10 Å, order 0.11", "reaction_enthalpy_at_298_K_kJ_mol": {"ωB97M-V": -32.7, "PW6B95-D3(BJ)": -27.0, "PBE0-D3(BJ)": -28.1, "r²SCAN-D4": -33.1, "range": "6.1 kJ/mol, 20% of their mean size", "signs": "agree"}, "of_which_zero_point_kJ_mol": 16.7, "reaction_entropy_at_298_K_J_mol_K": -146.9, "ωB97M-V_reaction_free_energy_at_1_bar_kJ_mol": {"100 °C": 22.5, "200 °C": 37.6, "300 °C": 52.9, "400 °C": 68.1}, "paths": [{"whole_spin": "singlet", "tries": 176, "path": "The lowest found. A lower one may exist.", "stages": [{"saddle_between": "the reactants' complex and the product, by descents in DFT", "imaginary_mode_cm-1": "417i", "enthalpy_over_the_free_reactants_at_298_K_kJ_mol": {"ωB97M-V": 72.6, "PW6B95-D3(BJ)": 67.8, "PBE0-D3(BJ)": 59.3, "r²SCAN-D4": 52.8, "range": "19.8 kJ/mol, 31% of their mean size", "signs": "agree"}, "of_which_zero_point_kJ_mol": 4.5, "entropy_at_298_K_J_mol_K": -149.2, "parting": ["Br–H 1.77 Å, order 0.43"], "forming": ["Pt–Br 2.75 Å, order 0.35", "Pt–H 1.66 Å, order 0.46"], "charge_on_the_first_reactants_atoms_e": 0.2, "structure_Å": "Pt 0.00 0.00 0.00; C 1.74 -0.09 -1.23; H 2.01 -1.12 -1.50; H 2.56 0.35 -0.64; H 1.63 0.49 -2.15; C -0.29 1.81 -0.92; H -0.54 1.67 -1.98; H -1.13 2.33 -0.44; H 0.61 2.45 -0.86; C 1.08 -1.65 1.26; H 1.84 -2.01 0.56; C -0.22 -2.06 1.05; H -0.40 -2.73 0.20; C -1.38 -1.89 2.00; H -1.39 -2.73 2.71; H -2.29 -1.97 1.40; C -1.40 -0.55 2.76; H -0.81 -0.61 3.68; H -2.43 -0.35 3.08; C -0.94 0.64 1.92; H -1.72 1.34 1.62; C 0.38 1.12 1.88; H 0.52 2.16 1.57; C 1.58 0.50 2.57; H 1.64 0.87 3.61; H 2.48 0.88 2.05; C 1.60 -1.04 2.55; H 1.02 -1.44 3.40; H 2.63 -1.38 2.71; Br -2.14 -0.93 -1.47; H -0.38 -0.72 -1.44"}], "lowest_complexes_found": [{"what": "the reactants' complex", "enthalpy_over_the_free_reactants_at_298_K_kJ_mol": {"ωB97M-V": -28.6, "PW6B95-D3(BJ)": -29.8, "PBE0-D3(BJ)": -36.4, "r²SCAN-D4": -38.3, "range": "9.7 kJ/mol, 29% of their mean size", "signs": "agree"}, "entropy_at_298_K_J_mol_K": -131.6, "parting": ["Br–H 1.46 Å, order 0.80"], "forming": ["Pt–Br 3.61 Å, order 0.12", "Pt–H 2.15 Å, order 0.12"], "charge_on_the_first_reactants_atoms_e": 0.08}]}], "rates": {"°C": [100, 200, 300, 400], "log10_rate_constant_cm3_per_molecule_and_s": {"ωB97M-V": [-24.4, -22.1, -20.6, -19.5], "PW6B95-D3(BJ)": [-23.7, -21.6, -20.2, -19.1], "PBE0-D3(BJ)": [-22.5, -20.6, -19.4, -18.5], "r²SCAN-D4": [-21.6, -19.9, -18.8, -18.0], "range": [2.8, 2.2, 1.8, 1.5]}, "ωB97M-V_log10_chance_per_collision": [-14.8, -12.6, -11.1, -10.1], "ωB97M-V_limited_at_300_°C_by": "a saddle", "ωB97M-V_tunnelling_factor_at_the_highest_saddle": [1.1, 1.1, 1.0, 1.0]}, "doubts": ["A single product has to lose its energy in collisions, so at a reactor's low pressure the rate can be far lower, or the product may fall apart in another way.", "Some of these results are doubtful; see the notes after them."], "notes_on_the_results": {"doubts": ["The product's values are for its lowest isomer, whose new ligands are 167° apart. The path may end in a higher isomer that has them side by side, and no way between the two was sought."]}, "run_times": ["search over shapes, conformers and spins, with the learned potential OrbMol-v2, 2 runs (29 to 31 atoms): 144 to 180 s each on 16 vCPUs (AMD EPYC).", "ωB97X-D3(BJ) relaxations and vibrations, and single points in four functionals, in PySCF (29 atoms): 2,460 s on 8 vCPUs (AMD EPYC).", "search over shapes, conformers and spins, with the learned potential OrbMol-v2 (2 atoms): 14 s on 4 vCPUs (AMD EPYC).", "ωB97X-D3(BJ) relaxations and vibrations, and single points in four functionals, in PySCF (2 atoms): 10 s on 4 vCPUs (AMD EPYC).", "ωB97X-D3(BJ) relaxations and vibrations, and single points in four functionals, in PySCF, 2 runs (31 atoms): 4,929 to 9,273 s each on 16 vCPUs (Intel Xeon).", "search for a reaction's path, with the learned potential OrbMol-v2, 2 runs (31 atoms): 1,756 to 2,380 s each on 16 vCPUs (AMD EPYC).", "ωB97X-D3(BJ) saddle search and vibrations, and single points in four functionals, in PySCF (31 atoms): 9,672 s on 16 vCPUs (AMD EPYC).", "ωB97X-D3(BJ) relaxation of a complex, its vibrations, and single points in four functionals, in PySCF (31 atoms): 4,083 s on 16 vCPUs (AMD EPYC).", "search for forms with the ligands in other places, with the learned potential OrbMol-v2 (31 atoms): 60 s on 4 vCPUs (Intel Xeon)."]}